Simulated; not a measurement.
{"property": "binding of a point defect to a dislocation", "host": "W", "host_structure": "bcc", "dislocation": "1/2⟨111⟩ 71° mixed dislocation", "burgers_vector": "1/2⟨111⟩, 2.73 Å long", "line": "⟨111⟩", "glide_plane": "{110}", "defect": "Pd in place of W", "series": ["Substitutes for W, and its vacancy, at the 1/2⟨111⟩ 71° mixed dislocation in W, by defect", "Pd in place of W at the dislocations of W, by dislocation", "Substitutional Pd at the 1/2⟨111⟩ 71° mixed dislocation in bcc elements, by host"], "definition": "The defect's energy in the perfect crystal less that at its best place found at the core, each over the same cell without it, so that a positive value means attraction. The defect is defined by the atoms added and removed, and may take any shape.", "cell": "A periodic cell of 609 atoms, 8.2 Å long along the line, has two straight dislocations of opposite sign. Each lies 22 Å from the nearest other, and the cell was strained to cancel its mean normal stresses across the line, which leaves shear stresses of up to 0.9 GPa. One dislocation takes the defect.", "method": "Plane-wave PAW DFT in our DFT code, at 0 K, with no vibrations or spin–orbit coupling. Every run has a cutoff of 330 eV (the middle of its fade, and below the program's default for many elements), with our DFT code's larger frozen core for W, and Gaussian smearing of 0.25 eV. PBEsol relaxed the structures, at its own lattice. The values in r²SCAN and RPBE are single points on those, scaled to each one's own volume. Each supercell's energy follows our DFT code's search for lower electronic states, magnetic ones included. The reference is a perfect supercell of 216 atoms with the same length along the line. Forces are under 0.02 eV/Å, with the atoms over 11 Å across the line from the defect held, on a 1×1×2 k-mesh that is shifted by a quarter step. Half-shifted meshes of 2×2×8 and 3×3×8 in the two cells, run from the same moments with no new search, change PBEsol's binding by -0.09 eV, which is added to each method's value. They also decide between places within 0.08 eV.", "search": "At the core the learned potential PET-MAD made 31 relaxations, from unlike sites and from random leaps. DFT relaxed 5 structures: the lowest of those and some sites picked for their strain or bonding. The perfect crystal was searched likewise, with 1 in DFT.", "known_errors": "This kind of calculation narrowly missed its check against measurements. r²SCAN gave 9 of 13 bindings within a factor of 1.5 (median error 18%), while H in Al, N in Fe, O in Ta and Ag in Al were 36 to 70% too weak. Differences between like cases had 13 of 16 signs right, but a median error of 53%, where 50% was allowed. That covers only the hosts Al, Fe, Ni, Cu, Ag, Ta and W. In a test with embedded-atom potentials, this cell bound a vacancy 9% more strongly in W and 9% more strongly in Fe than a cell over twice as wide. In 5 DFT repeats, a line at least half as long again changed the binding by 0.015 eV (3%) on average. In 11 random cases, a search twice as wide and from another seed changed none by over 0.03 eV (3%). On nine bindings in Al, Cu, Mo and W, eight of them in smaller cells, r²SCAN in VASP differed by 0.012 eV (2%) on average, and by at most 0.035 eV (9%). On 27 in Al, Nb and Ta it differed by 0.029 eV (4%) on average, and most for Fe, whose moments differed too: by 0.12 eV (14%) in Ta, and by 0.23 eV in Nb, where our DFT code found no binding. In 58 tests of r²SCAN, PBEsol and RPBE on small cells, these settings gave forces within 0.5% of those at 600 eV with the default cores.", "binding_energy_eV": {"PBEsol": 1.12, "r²SCAN": 1.11, "RPBE": 0.99}, "agreement": "All find attraction. They span 0.13 eV, or 12% of their mean size.", "by_place": {"about": "PBEsol's binding at each unlike place that it relaxed, on the relaxations' mesh, plus the finer meshes' change of the best place's binding. So the other rows can be 0.1 eV off.", "columns": ["x from the core's middle (Å)", "y", "the clean site's volume (% over the crystal's)", "nearest atoms", "binding (eV)"], "rows": [[-1.2, -0.5, -3.1, "11 W at 2.51–3.08 Å", 1.12], [-0.9, 1.8, 13.0, "10 W at 2.60–3.09 Å", 1.12], [1.2, -0.4, -2.9, "11 W at 2.51–3.08 Å", 1.1], [0.0, -2.8, -5.1, "14 W at 2.64–3.14 Å", 0.16], [-16.2, 0.2, -0.1, "14 W at 2.75–3.12 Å", -0.01, "between the dislocations"]]}, "structures_in_PBEsol": {"about": "Of the main states. Atoms are given in Å from the guest, with z along the line, and at the core y normal to {110}. The crystal's nearest neighbours are 2.73 Å apart. A Löwdin charge depends on its basis, and suits only a comparison of the two places.", "clean_core": {"atoms_unlike_the_crystal's_by_common_neighbour_analysis_in_2.73_ang_of_line": {"other": 4}}, "at_the_core": {"ang_from_the_core's_middle": 1.3, "side": "the extra half-plane's (compressed)", "clean_site's_Voronoi_volume_percent_over_the_crystal's": -3.1, "nearest_atoms": "11 W at 2.51–3.08 Å", "ang_off_its_site": 0.05, "host_atoms_that_moved_over_0.3_bonds": 0, "Lowdin_charge_e": 0.34, "moment_added_to_the_cell_muB": 0.0, "atoms": ["Pd 0.00 0.00 0.00", "W 2.33 0.02 0.94", "W -2.37 0.14 -0.86", "W 0.00 -0.03 -2.72", "W 1.19 -2.28 -0.90", "W -1.27 -2.21 0.98", "W -0.31 2.38 1.32", "W 0.02 0.00 2.74", "W -0.37 2.32 -1.44", "W 2.30 0.00 -1.78", "W -2.33 0.13 1.87", "W -1.27 -2.20 -1.75", "W 1.18 -2.26 1.82", "W 2.88 2.39 -0.26", "W -3.15 2.46 0.25"]}, "in_the_perfect_crystal": {"nearest_atoms": "14 W at 2.75–3.12 Å", "ang_off_its_site": 0.0, "host_atoms_that_moved_over_0.3_bonds": 0, "Lowdin_charge_e": 0.34, "moment_added_to_the_cell_muB": 0.0, "atoms": ["Pd 0.00 0.00 0.00", "W 0.00 0.00 -2.75", "W 0.00 0.00 2.76", "W -1.30 -2.25 0.92", "W -2.60 0.00 -0.92", "W 2.60 0.00 0.92", "W 1.30 -2.26 -0.92", "W 1.30 2.26 -0.92", "W -1.30 2.26 0.92", "W 1.27 -2.20 1.80", "W -1.27 -2.20 -1.80", "W -1.27 2.21 -1.80", "W -2.55 0.00 1.80", "W 2.55 0.00 -1.80", "W 1.27 2.21 1.80"]}}, "run_times": ["PBEsol relaxation of the host alone in the dipole's cell, with a search for lower electronic states, in our DFT code (609 atoms): 134 s on one H200.", "a search of a defect's sites and shapes, with the learned potential PET-MAD, 2 runs (216 to 609 atoms): 117 to 138 s each on 16 vCPUs (AMD EPYC).", "PBEsol relaxation of the defect in the dipole's cell, with a search for lower electronic states, in our DFT code, 5 runs (609 atoms): 128 to 136 s each on one H100.", "PBEsol single point of the host alone in the dipole's cell, on a finer mesh, in our DFT code (609 atoms): 82 s on one H100.", "PBEsol single point of the defect in the dipole's cell, on a finer mesh, in our DFT code, 3 runs (609 atoms): 85 to 90 s each on one H100.", "r²SCAN single point of the defect in the dipole's cell, with a search for lower electronic states, in our DFT code (609 atoms): 195 s on one H100.", "r²SCAN single point of the host alone in the dipole's cell, with a search for lower electronic states, in our DFT code (609 atoms): 190 s on one H200.", "RPBE single point of the defect in the dipole's cell, with a search for lower electronic states, in our DFT code (609 atoms): 107 s on one H100.", "RPBE single point of the host alone in the dipole's cell, with a search for lower electronic states, in our DFT code (609 atoms): 99 s on one H100.", "PBEsol relaxation of the host alone in the perfect supercell, with a search for lower electronic states, in our DFT code (216 atoms): 1,036 s on 8 vCPUs (AMD EPYC).", "PBEsol relaxation of the defect in the perfect supercell, with a search for lower electronic states, in our DFT code (216 atoms): 24 s on one H100.", "PBEsol single point of the host alone in the perfect supercell, on a finer mesh, in our DFT code (216 atoms): 25 s on one H200.", "PBEsol single point of the defect in the perfect supercell, on a finer mesh, in our DFT code (216 atoms): 28 s on one H100.", "r²SCAN single point of the defect in the perfect supercell, with a search for lower electronic states, in our DFT code (216 atoms): 29 s on one H100.", "r²SCAN single point of the host alone in the perfect supercell, with a search for lower electronic states, in our DFT code (216 atoms): 1,299 s on 8 vCPUs (AMD EPYC).", "RPBE single point of the defect in the perfect supercell, with a search for lower electronic states, in our DFT code (216 atoms): 19 s on one H100.", "RPBE single point of the host alone in the perfect supercell, with a search for lower electronic states, in our DFT code (216 atoms): 767 s on 8 vCPUs (AMD EPYC)."]}